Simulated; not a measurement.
{"material": "Pmc2₁ InGaN₂(100) [wurtzite (11-20)] on P-3m1 Mg₃Nb₆O₁₁(0001)", "family": "junctions of semiconductors and insulators", "design": {"substrate": "Mg3Nb6O11", "film": "InGaN2", "fit": 1}, "method": "One abrupt interface between two stoichiometric slabs in vacuum, at 0 K, with the film strained to the substrate. Indices are on the axes of each space group's standard setting. Each crystal was relaxed beforehand in r²SCAN+rVV10 in VASP. The learned potential PET-MAD ranked its faces and endings, and with D3 chose the arrangement, and but for magnetic metals and some other magnets set the film's thinning and inner displacements and each slab's far face, which DFT holds as they are. r²SCAN+rVV10 in our DFT code (PAW, 480 eV, dipole correction) relaxed up to 6 Å on each side of the interface, and the same atoms of each slab alone, for up to three pairs of endings. The values are those of the pair with the highest work of separation less the cost of its two cuts, which is the potential's less what the bare slabs gain in DFT. Band edges are those of the unstrained bulk crystals in HSE06, plus any spin–orbit shift from r²SCAN in VASP, lined up by the atoms' potentials in each slab's middle, and followed to the interface along any field there.", "check_against_measurements": {"summary": "The valence offsets were compared with published measurements on 103 pairs, whatever face was measured, and the conduction offsets on 40, many of them derived from measured gaps. They were 0.91 and 0.93 eV off (root mean square). Half of the valence offsets were within 0.38 eV, but 19 missed by over 1 eV, and the worst by 3.9 eV. Sorted afterwards, those with a face that is said to be made neutral by a partly filled plane, or with a warning of a field, did no better than predicting no change, and those with a gap of over 6 eV were about 1.2 eV off. The work and the dipole are unchecked. About a fifth of the library was added after this comparison: most of its magnets, ordered alloys and semimetals, every crystal of over 24 atoms, and those with Pr, Nd or a noble gas.", "properties": {"valence offset": {"bar": "missed, with a mean error in a change of 0.92 eV, against a bar of 0.35 and 1.76 for predicting no change", "least_change_taken_as_resolved": "0.95 eV"}, "conduction offset": {"bar": "missed, with a mean error in a change of 0.70 eV, against a bar of 0.35 and 1.42 for predicting no change", "least_change_taken_as_resolved": "0.95 eV"}}}, "warnings": ["Under this face, InGaN₂'s ordered cell has planes with unlike shares of In and Ga, where a random alloy's are alike. So its bare levels and the values belong to this ordering and ending, and needn't be the alloy's.", "InGaN₂ is a small ordered cell, which stands for a crystal whose mixed atoms are usually disordered. Its gap and band edges may differ from a random one's by a few tenths of an eV.", "Nothing tests how far the two crystals would react in time, or whether this interface could be grown. Other faces, endings or oxygen contents can give very different values."], "caution": "Some of these results are doubtful; see the notes after them.", "substrate": {"formula": "Mg3Nb6O11", "space_group": "P-3m1", "lattice_lengths_A": [6.031, 6.031, 7.445], "face": "(0001)", "cells_in_the_ending": 2, "outer_planes_before_relaxing": "Mg, Mg₂ at 0.6 Å, O₈ at 1.3 Å, Nb₆ at 2.6 Å", "on_the_relaxed_bare_face": "each element's outermost atom lies at a depth of 0.0 Å for Mg, 1.1 Å for O and 2.4 Å for Nb", "hse06_gap_eV": 1.18, "r2scan_rvv10_gap_without_spin_orbit_coupling_eV": 0.48, "spin_orbit_coupling_included": true, "bare_ionisation_energy_eV": 3.62, "bare_electron_affinity_eV": 2.44}, "film": {"formula": "InGaN2", "space_group": "Pmc2_1", "lattice_lengths_A": [3.341, 5.848, 5.45], "face": "(100)", "cells_in_the_ending": 1, "outer_planes_before_relaxing": "In₂N₂, Ga₂N₂ at 1.7 Å", "on_the_relaxed_bare_face": "each element's outermost atom lies at a depth of 0.0 Å for N, 0.1 Å for In and 1.6 Å for Ga", "note": "The lattice lengths are the unstrained crystal's, and the bare levels the strained film's.", "hse06_gap_eV": 1.59, "r2scan_rvv10_gap_without_spin_orbit_coupling_eV": 0.82, "spin_orbit_coupling_included": true, "bare_ionisation_energy_eV": 5.43, "bare_electron_affinity_eV": 3.84}, "fit": "2 cells of InGaN₂(100) on 2 of Mg₃Nb₆O₁₁(0001), with [010] along [2-1-10], in 63.0 Å² and 232 atoms; the film is strained by +3.1% and −4.2% in the plane and +0.4% along its normal", "values": {"valence_offset_eV": -1.35, "conduction_offset_eV": -0.93, "work_of_separation_J_per_m2": 1.59, "shortest_distance_across_A": 1.91, "interface_dipole_eV": 0.46, "alignment": "staggered (type II), with the lower conduction edge in InGaN₂ and the higher valence edge in Mg₃Nb₆O₁₁"}, "standard_errors": {"valence_offset_eV": 0.2, "conduction_offset_eV": 0.2, "interface_dipole_eV": 0.2}, "definitions": {"valence_offset_eV": "The film's valence edge less the substrate's.", "conduction_offset_eV": "The film's conduction edge less the substrate's.", "work_of_separation_J_per_m2": "The energy to part the interface into two relaxed slabs, with the film still strained.", "shortest_distance_across_A": "The shortest distance between an atom of the substrate and one of the film.", "interface_dipole_eV": "How far joining raises the film's levels against the substrate's, from where a common vacuum level puts them.", "standard_errors": "Rough allowances for tied endings, a field in a slab, charge in r²SCAN's bands or a semimetal's gap on the k-mesh. They aren't statistical, and leave out the method's own error."}, "search": ["the learned potential PET-MAD, with D3's dispersion, relaxed 32 placings of 2 pairs of endings, and has a work of separation of 1.59 J/m² for this one", "Mg₃Nb₆O₁₁(0001) is made neutral by a partly filled outer plane, and ends, before relaxing and in 2 cells of its face, in Mg, Mg₂ at 0.6 Å, O₈ at 1.3 Å, Nb₆ at 2.6 Å", "InGaN₂ ends, before relaxing and in one cell of its face, in In₂N₂, Ga₂N₂ at 1.7 Å", "InGaN₂'s indices are on its ordered cell's axes, and its (100) is the (11-20) face of its parent wurtzite"], "other_endings": ["in the same DFT with InGaN₂ ending in Ga₂N₂, In₂N₂ at 1.7 Å, which ranks 0.20 J/m² behind: valence offset −1.70 eV, conduction offset −1.29 eV, dipole +1.41 eV and work of separation 1.40 J/m², with a bare ionisation energy of 6.74 eV for InGaN₂ and Ga–O nearest across (its joined cell's furthest atom, of Ga, moved 1.21 Å; less sure, for a field in a slab, charge in r²SCAN's own bands, states deep in a bare slab's gap, a rearranged joined cell and a rearranged bare slab)"], "bonding": "shortest distance across 1.91 Å (N–Mg, the film's atom first); contacts within 1.17 times their covalent radii and 0.7 Å of both atoms' shortest: N–Mg 4.8 per nm² at 1.91–2.27 Å, In–O 1.6 per nm² at 2.23 Å, In–Mg 1.6 per nm² at 2.84 Å", "structure": {"cell_A": [[-3.016, 5.223, 0.0], [-9.047, -5.223, 0.0], [0.0, 0.0, 60.48]], "symbols": "Mg Mg Mg O O O O O O O O Nb Nb Nb Nb Nb Nb O O O O O O Nb Nb Nb Nb Nb Nb O O O O O O O O Mg Mg Mg Mg Mg Mg O O O O O O O O Nb Nb Nb Nb Nb Nb O O O O O O Nb Nb Nb Nb Nb Nb O O O O O O O O Mg Mg Mg Mg Mg Mg O O O O O O O O Nb Nb Nb Nb Nb Nb O O O O O O Nb Nb Nb Nb Nb Nb O O O O O O O O Mg Mg Mg Ga Ga N N In In N N Ga Ga N N In In N N Ga Ga N N In In N N Ga Ga N N In In N N Ga Ga N N In In N N Ga Ga N N In In N N Ga Ga N N In In N N Ga Ga N N In In N N Ga Ga N N In In N N Ga Ga N N In In N N Ga Ga N N In In N N Ga Ga N N In In N N Ga Ga N N In In N N Ga Ga N N In In N N", "substrate_atoms": 120, "positions_from_the_learned_potential_A": [[-12.02, 0.02, 7.48], [-2.99, -1.72, 8.44], [-9.07, -1.75, 8.35], [-6.02, 1.68, 8.84], [-4.37, 4.44, 8.69], [-4.57, -0.83, 8.84], [-9.04, -3.62, 8.73], [-7.51, -0.85, 8.86], [-10.67, -0.8, 8.74], [-2.99, 1.76, 9.04], [-6.05, -3.49, 9.03], [-3.01, 3.61, 10.09], [-4.63, 0.81, 10.02], [-1.4, 0.81, 10.09], [-6.03, -1.61, 10.02], [-7.64, -4.41, 10.1], [-7.42, 0.81, 10.01], [-10.53, -2.6, 11.2], [-4.54, 2.63, 11.2], [-3.01, -0.02, 11.2], [-4.52, -2.61, 11.21], [-7.56, -2.61, 11.21], [-9.05, -0.01, 11.21], [-6.03, 1.6, 12.35], [-4.41, 4.42, 12.36], [-4.64, -0.81, 12.35], [-9.04, -3.61, 12.36], [-7.42, -0.8, 12.35], [-10.67, -0.8, 12.36], [-6.03, 3.48, 13.54], [-9.05, -1.74, 13.54], [-3.02, 3.59, 13.65], [-4.62, 0.82, 13.65], [-1.41, 0.82, 13.65], [-6.03, -1.63, 13.65], [-10.65, 0.82, 13.65], [-7.44, 0.82, 13.65], [-3.02, 1.74, 14.37], [-6.03, -3.48, 14.37], [0.0, 0.0, 14.94], [-6.03, 0.0, 14.94], [-6.03, 3.48, 15.5], [-9.05, -1.74, 15.5], [-6.03, 1.63, 16.22], [-4.43, 4.41, 16.22], [-4.62, -0.82, 16.22], [-9.05, -3.59, 16.22], [-7.44, -0.82, 16.22], [-10.65, -0.82, 16.22], [-3.02, 1.74, 16.33], [-6.03, -3.48, 16.33], [-3.02, 3.61, 17.52], [-4.63, 0.81, 17.52], [-1.4, 0.81, 17.52], [-6.03, -1.61, 17.52], [-10.66, 0.81, 17.52], [-7.43, 0.81, 17.52], [-1.51, 2.61, 18.66], [-4.52, 2.61, 18.66], [-3.02, -0.0, 18.66], [-4.52, -2.61, 18.66], [-7.54, -2.61, 18.66], [-9.05, -0.0, 18.66], [-6.03, 1.61, 19.8], [-1.4, -0.81, 19.8], [-4.63, -0.81, 19.8], [-9.05, -3.61, 19.8], [-7.43, -0.81, 19.8], [-10.66, -0.81, 19.8], [-6.03, 3.48, 20.99], [-9.05, -1.74, 20.99], [-3.02, 3.59, 21.1], [-4.62, 0.82, 21.1], [-1.41, 0.82, 21.1], [-6.03, -1.63, 21.1], [-10.65, 0.82, 21.1], [-7.44, 0.82, 21.1], [-3.02, 1.74, 21.81], [-6.03, -3.48, 21.81], [0.0, 0.0, 22.38], [-6.03, 0.0, 22.38], [-6.03, 3.48, 22.95], [-9.05, -1.74, 22.95], [-6.03, 1.63, 23.67], [-4.43, 4.41, 23.67], [-4.62, -0.82, 23.67], [-9.05, -3.59, 23.67], [-7.44, -0.82, 23.67], [-10.65, -0.82, 23.67], [-3.02, 1.74, 23.77], [-6.03, -3.48, 23.77], [-3.01, 3.62, 24.97], [-4.63, 0.81, 24.95], [-1.39, 0.8, 24.96], [-6.03, -1.61, 24.97], [-10.67, 0.8, 24.97], [-7.43, 0.8, 24.96], [-1.51, 2.61, 26.1], [-4.53, 2.61, 26.07], [-3.02, 0.0, 26.07], [-4.54, -2.61, 26.09], [-7.55, -2.61, 26.11], [-9.05, -0.01, 26.1], [-6.02, 1.64, 27.22], [-4.41, 4.41, 27.27], [-4.62, -0.78, 27.25], [-9.05, -3.62, 27.29], [-7.45, -0.81, 27.25], [-10.67, -0.83, 27.31], [-3.03, -1.74, 28.22], [-8.99, -1.77, 28.56], [-3.05, 3.64, 28.55], [-4.56, 0.88, 28.58], [-1.42, 0.78, 28.5], [-6.02, -1.61, 28.56], [-10.64, 0.82, 28.41], [-7.49, 0.87, 28.55], [-2.76, 1.91, 29.25], [-6.17, -3.54, 29.18], [-6.08, 0.11, 29.64], [-5.44, 2.93, 52.66], [-2.45, 2.97, 52.66], [-7.07, 2.17, 53.0], [-3.92, 1.93, 53.0], [-0.7, 0.19, 51.35], [-3.96, 0.6, 51.35], [-2.51, -0.98, 51.24], [-5.88, -0.37, 51.24], [-5.48, 3.15, 49.57], [-2.28, 2.82, 49.57], [-7.11, 2.12, 49.62], [-3.98, 1.92, 49.63], [-0.7, 0.14, 47.93], [-3.99, 0.63, 47.93], [-2.54, -0.99, 47.93], [-5.9, -0.39, 47.93], [-5.49, 3.16, 46.25], [-2.26, 2.81, 46.25], [-7.09, 2.11, 46.25], [-3.98, 1.94, 46.26], [-0.7, 0.14, 44.58], [-3.99, 0.63, 44.58], [-2.54, -0.99, 44.58], [-5.9, -0.39, 44.58], [-5.49, 3.16, 42.9], [-2.26, 2.81, 42.9], [-7.09, 2.11, 42.9], [-3.98, 1.94, 42.9], [-0.7, 0.14, 41.22], [-3.99, 0.63, 41.22], [-2.54, -0.99, 41.22], [-5.9, -0.39, 41.22], [-5.49, 3.16, 39.55], [-2.26, 2.81, 39.55], [-7.09, 2.11, 39.55], [-3.98, 1.94, 39.55], [-0.7, 0.14, 37.87], [-3.99, 0.63, 37.87], [-2.54, -0.99, 37.87], [-5.9, -0.39, 37.87], [-5.49, 3.16, 36.19], [-2.26, 2.81, 36.19], [-7.09, 2.11, 36.19], [-3.98, 1.94, 36.19], [-0.6, 0.18, 34.44], [-3.99, 0.57, 34.63], [-2.47, -0.94, 34.58], [-5.92, -0.44, 34.56], [-5.45, 3.14, 33.01], [-2.19, 2.82, 32.85], [-7.05, 2.05, 33.0], [-3.92, 2.02, 33.03], [-0.82, -0.12, 30.91], [-3.76, 0.58, 31.58], [-2.66, -1.18, 31.3], [-5.68, -0.26, 31.46], [-9.96, 0.32, 52.66], [-6.97, 0.36, 52.66], [-11.6, -0.44, 53.0], [-8.44, -0.68, 53.0], [-5.23, -2.42, 51.35], [-8.48, -2.01, 51.35], [-7.03, -3.6, 51.24], [-1.36, 2.25, 51.24], [-10.01, 0.54, 49.57], [-6.8, 0.21, 49.57], [-11.64, -0.49, 49.62], [-8.51, -0.69, 49.63], [-5.22, -2.47, 47.93], [-8.52, -1.98, 47.93], [-7.06, -3.6, 47.93], [-1.37, 2.22, 47.93], [-10.01, 0.55, 46.25], [-6.79, 0.2, 46.25], [-11.62, -0.5, 46.25], [-8.51, -0.67, 46.26], [-5.22, -2.47, 44.58], [-8.52, -1.98, 44.58], [-7.06, -3.6, 44.58], [-1.37, 2.22, 44.58], [-10.01, 0.55, 42.9], [-6.79, 0.2, 42.9], [-11.62, -0.5, 42.9], [-8.51, -0.67, 42.9], [-5.22, -2.47, 41.22], [-8.52, -1.98, 41.22], [-7.06, -3.6, 41.22], [-1.37, 2.22, 41.22], [-10.01, 0.55, 39.55], [-6.79, 0.2, 39.55], [-11.62, -0.5, 39.55], [-8.51, -0.67, 39.55], [-5.22, -2.47, 37.87], [-8.52, -1.98, 37.87], [-7.06, -3.6, 37.87], [-1.37, 2.22, 37.87], [-10.01, 0.55, 36.19], [-6.79, 0.2, 36.19], [-11.62, -0.5, 36.19], [-8.51, -0.67, 36.19], [-5.3, -2.52, 34.59], [-8.5, -1.94, 34.45], [-7.11, -3.66, 34.44], [-1.32, 2.25, 34.51], [-9.98, 0.6, 32.65], [-6.83, 0.15, 32.91], [-11.6, -0.49, 32.6], [-8.54, -0.74, 32.59], [-5.02, -2.25, 31.42], [-8.69, -2.18, 30.89], [-6.85, -3.38, 31.12], [-1.58, 1.99, 31.12]], "relaxed_positions_A": [[-12.02, 0.02, 7.48], [-2.99, -1.72, 8.44], [-9.07, -1.75, 8.35], [-6.02, 1.68, 8.84], [-4.37, 4.44, 8.69], [-4.57, -0.83, 8.84], [-9.04, -3.62, 8.73], [-7.51, -0.85, 8.86], [-10.67, -0.8, 8.74], [-2.99, 1.76, 9.04], [-6.05, -3.49, 9.03], [-3.01, 3.61, 10.09], [-4.63, 0.81, 10.02], [-1.4, 0.81, 10.09], [-6.03, -1.61, 10.02], [-7.64, -4.41, 10.1], [-7.42, 0.81, 10.01], [-10.53, -2.6, 11.2], [-4.54, 2.63, 11.2], [-3.01, -0.02, 11.2], [-4.52, -2.61, 11.21], [-7.56, -2.61, 11.21], [-9.05, -0.01, 11.21], [-6.03, 1.6, 12.35], [-4.41, 4.42, 12.36], [-4.64, -0.81, 12.35], [-9.04, -3.61, 12.36], [-7.42, -0.8, 12.35], [-10.67, -0.8, 12.36], [-6.03, 3.48, 13.54], [-9.05, -1.74, 13.54], [-3.02, 3.59, 13.65], [-4.62, 0.82, 13.65], [-1.41, 0.82, 13.65], [-6.03, -1.63, 13.65], [-10.65, 0.82, 13.65], [-7.44, 0.82, 13.65], [-3.02, 1.74, 14.37], [-6.03, -3.48, 14.37], [0.0, 0.0, 14.94], [-6.03, 0.0, 14.94], [-6.03, 3.48, 15.5], [-9.05, -1.74, 15.5], [-6.03, 1.63, 16.22], [-4.43, 4.41, 16.22], [-4.62, -0.82, 16.22], [-9.05, -3.59, 16.22], [-7.44, -0.82, 16.22], [-10.65, -0.82, 16.22], [-3.02, 1.74, 16.33], [-6.03, -3.48, 16.33], [-3.02, 3.61, 17.52], [-4.63, 0.81, 17.52], [-1.4, 0.81, 17.52], [-6.03, -1.61, 17.52], [-10.66, 0.81, 17.52], [-7.43, 0.81, 17.52], [-1.51, 2.61, 18.66], [-4.52, 2.61, 18.66], [-3.02, 0.0, 18.66], [-4.52, -2.61, 18.66], [-7.54, -2.61, 18.66], [-9.05, 0.0, 18.66], [-6.03, 1.61, 19.8], [-1.4, -0.81, 19.8], [-4.63, -0.81, 19.8], [-9.05, -3.61, 19.8], [-7.43, -0.81, 19.8], [-10.66, -0.81, 19.8], [-6.03, 3.48, 20.99], [-9.05, -1.74, 20.99], [-3.02, 3.59, 21.1], [-4.62, 0.82, 21.1], [-1.41, 0.82, 21.1], [-6.03, -1.63, 21.1], [-10.65, 0.82, 21.1], [-7.44, 0.82, 21.1], [-3.02, 1.74, 21.81], [-6.03, -3.48, 21.81], [0.0, 0.0, 22.38], [-6.03, 0.0, 22.38], [-6.03, 3.48, 22.95], [-9.05, -1.74, 22.95], [-6.03, 1.63, 23.67], [-4.43, 4.41, 23.67], [-4.62, -0.82, 23.67], [-9.05, -3.59, 23.67], [-7.44, -0.82, 23.67], [-10.65, -0.82, 23.67], [-3.02, 1.74, 23.77], [-6.03, -3.48, 23.77], [-3.01, 3.61, 24.97], [-4.63, 0.81, 24.95], [-1.4, 0.81, 24.96], [-6.04, -1.61, 24.96], [-10.67, 0.8, 24.97], [-7.44, 0.81, 24.96], [-1.52, 2.61, 26.12], [-4.52, 2.61, 26.08], [-3.02, 0.01, 26.08], [-4.53, -2.6, 26.09], [-7.53, -2.61, 26.12], [-9.05, 0.01, 26.12], [-6.02, 1.66, 27.21], [-4.42, 4.42, 27.25], [-4.61, -0.79, 27.24], [-9.05, -3.62, 27.26], [-7.45, -0.81, 27.24], [-10.68, -0.8, 27.3], [-3.03, -1.73, 28.23], [-8.98, -1.76, 28.6], [-3.07, 3.72, 28.64], [-4.56, 0.88, 28.57], [-1.42, 0.77, 28.51], [-6.0, -1.6, 28.56], [-10.67, 0.82, 28.43], [-7.47, 0.87, 28.55], [-2.8, 1.91, 29.15], [-6.16, -3.53, 29.11], [-6.07, 0.11, 29.64], [-5.44, 2.9, 52.56], [-2.45, 2.94, 52.56], [-7.08, 2.14, 52.9], [-3.93, 1.9, 52.9], [-0.71, 0.16, 51.25], [-3.96, 0.57, 51.25], [-2.51, -1.02, 51.14], [-5.89, -0.4, 51.14], [-5.49, 3.12, 49.47], [-2.29, 2.79, 49.46], [-7.12, 2.09, 49.52], [-3.99, 1.89, 49.52], [-0.71, 0.11, 47.83], [-4.0, 0.6, 47.83], [-2.54, -1.02, 47.83], [-5.9, -0.42, 47.83], [-5.49, 3.13, 46.15], [-2.27, 2.78, 46.15], [-7.1, 2.08, 46.15], [-3.99, 1.91, 46.15], [-0.71, 0.11, 44.47], [-4.0, 0.6, 44.48], [-2.54, -1.02, 44.47], [-5.9, -0.42, 44.47], [-5.49, 3.13, 42.8], [-2.27, 2.78, 42.8], [-7.1, 2.08, 42.8], [-3.99, 1.91, 42.8], [-0.71, 0.11, 41.12], [-4.0, 0.6, 41.12], [-2.54, -1.02, 41.12], [-5.9, -0.42, 41.12], [-5.49, 3.13, 39.44], [-2.27, 2.78, 39.44], [-7.1, 2.08, 39.44], [-3.99, 1.91, 39.45], [-0.71, 0.11, 37.77], [-4.0, 0.6, 37.77], [-2.54, -1.02, 37.77], [-5.9, -0.42, 37.77], [-5.49, 3.13, 36.09], [-2.27, 2.78, 36.09], [-7.1, 2.08, 36.09], [-3.99, 1.91, 36.09], [-0.58, 0.15, 34.3], [-3.99, 0.54, 34.51], [-2.45, -0.97, 34.49], [-5.91, -0.48, 34.49], [-5.43, 3.1, 32.91], [-2.17, 2.8, 32.75], [-7.03, 2.01, 32.92], [-3.9, 1.99, 32.95], [-0.79, -0.2, 30.67], [-3.67, 0.55, 31.48], [-2.62, -1.24, 31.21], [-5.59, -0.29, 31.45], [-9.97, 0.29, 52.56], [-6.98, 0.33, 52.56], [-11.6, -0.47, 52.9], [-8.45, -0.71, 52.9], [-5.23, -2.45, 51.25], [-8.49, -2.04, 51.25], [-7.03, -3.63, 51.14], [-1.36, 2.21, 51.14], [-10.01, 0.5, 49.47], [-6.81, 0.18, 49.46], [-11.64, -0.52, 49.52], [-8.51, -0.72, 49.52], [-5.23, -2.5, 47.83], [-8.52, -2.01, 47.83], [-7.07, -3.63, 47.83], [-1.38, 2.19, 47.83], [-10.02, 0.52, 46.15], [-6.79, 0.16, 46.15], [-11.62, -0.53, 46.15], [-8.51, -0.7, 46.15], [-5.23, -2.5, 44.47], [-8.52, -2.01, 44.48], [-7.07, -3.63, 44.47], [-1.38, 2.19, 44.47], [-10.02, 0.52, 42.8], [-6.79, 0.16, 42.8], [-11.62, -0.53, 42.8], [-8.51, -0.7, 42.8], [-5.23, -2.5, 41.12], [-8.52, -2.01, 41.12], [-7.07, -3.63, 41.12], [-1.38, 2.19, 41.12], [-10.02, 0.52, 39.44], [-6.79, 0.16, 39.44], [-11.62, -0.53, 39.44], [-8.51, -0.7, 39.45], [-5.23, -2.5, 37.77], [-8.52, -2.01, 37.77], [-7.07, -3.63, 37.77], [-1.38, 2.19, 37.77], [-10.02, 0.52, 36.09], [-6.79, 0.16, 36.09], [-11.62, -0.53, 36.09], [-8.51, -0.7, 36.09], [-5.3, -2.56, 34.47], [-8.49, -1.97, 34.33], [-7.11, -3.7, 34.35], [-1.31, 2.22, 34.43], [-9.97, 0.57, 32.53], [-6.81, 0.11, 32.82], [-11.59, -0.51, 32.46], [-8.52, -0.77, 32.49], [-4.94, -2.27, 31.3], [-8.69, -2.21, 30.76], [-6.81, -3.36, 31.07], [-1.57, 1.92, 31.06]], "largest_force_eV_per_A": 0.046}, "notes_on_the_results": {"warnings": ["Alone, the slab of Mg₃Nb₆O₁₁ has states deep in its gap, as a face that isn't fully reconstructed does. Its bare levels, the dipole and the work may therefore be far from a real surface's, and so may the line-up where the crystals hardly bond.", "In r²SCAN's narrower gaps the two crystals' bands overlap, so charge that passes between them may make the offsets too small.", "Alone, the slab of Mg₃Nb₆O₁₁ has rearranged, moving an atom of Mg by 1.3 Å. Its bare levels are that slab's, and the work is measured against it."]}, "run_times": ["structure search with the learned potential PET-MAD and D3 (232 atoms): 630 s on 16 vCPUs (AMD EPYC).", "r²SCAN+rVV10 potentials and edges of a bulk crystal in our DFT code, 2 runs (8 to 20 atoms): 4 to 6 s each on 16 vCPUs (AMD EPYC).", "HSE06 band edges of a bulk crystal in our DFT code, 2 runs (8 to 20 atoms): 12 to 22 s each on 16 vCPUs (AMD EPYC).", "r²SCAN+rVV10 relaxation of a slab in our DFT code, 6 runs (112 to 232 atoms): 202 to 4,087 s each on 16 vCPUs (AMD EPYC, Intel Xeon).", "r²SCAN+rVV10 single point of a slab in our DFT code, 5 runs (112 to 232 atoms): 76 to 453 s each on 16 vCPUs (AMD EPYC, Intel Xeon)."]}